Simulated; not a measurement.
{"material": "P6₃/mmc CuS(0001) on R-3m Bi₂Te₃(0001)", "family": "metals on semiconductors and insulators", "design": {"substrate": "Bi2Te3", "film": "CuS", "fit": 1}, "method": "One abrupt interface between two stoichiometric slabs in vacuum, at 0 K, with the film strained to the substrate. Indices are on the axes of each space group's standard setting. Each crystal was relaxed beforehand in r²SCAN+rVV10 in VASP. The learned potential PET-MAD ranked its faces and endings, and with D3 chose the arrangement, and but for magnetic metals and some other magnets set the film's thinning and inner displacements and each slab's far face, which DFT holds as they are. r²SCAN+rVV10 in our DFT code (PAW, 480 eV, dipole correction) relaxed up to 6 Å on each side of the interface, and the same atoms of each slab alone, for up to three pairs of endings. The values are those of the pair whose joined cell has the lowest energy in that DFT, once their unlike far faces are allowed for. The joined cells have the same atoms, and what one far face costs more than another is taken from single points of the same method, on slabs as wide as one repeat of the ending, which have those far faces, as the potential relaxed them, under the same top. Band edges are those of the unstrained bulk crystals in HSE06, plus any spin–orbit shift, lined up by the atoms' potentials in each slab's middle, and followed to the interface along any field there. The spin–orbit shifts of Bi₂Te₃ are HSE06's own, on that build. They're how far the whole zone's edges move, against the mean potential, when the coupling is turned on.", "check_against_measurements": {"summary": "The barriers were compared with published measurements on 249 pairs, whatever face was measured and with a pair's two barriers related by its measured gap, and were 0.45 eV off for electrons and 0.53 for holes (root mean square), with the largest misses on wide gaps. Their differences between two substrates under one metal beat predicting none, though for electrons only narrowly without the gaps of over 5 eV, but those between two metals on one substrate didn't: they were 0.44 eV off against 0.38, though 70% of those measured at 0.2 eV or more had the right sign. The works were compared with those of 62 pairs, mostly from liquid drops on ceramics or glass and then raised by 28% (the median by which the solid metals' calculated surface energies exceed their liquids' measured surface tensions), and were 0.76 J/m² too high on average, most of all on nitrides, SiC and diamond, and their differences were worse than predicting none (1.04 against 0.54 J/m²). The dipole is unchecked. Where two metals' barriers were calculated to differ by 0.65 eV or more, the measured difference was typically a third of that, so a ranking of metals is the calculation's, and may not hold in real contacts. The 25 electron barriers that were calculated at 0.6 eV or less, with 1.5 eV or more for holes, were 0.5 eV too low on average. About a fifth of the library was added after this comparison: most of its magnets, ordered alloys and semimetals, every crystal of over 24 atoms, and those with Pr, Nd or a noble gas. Eleven electron barriers with those metals, seven of them Cr's, were then 0.77 eV off, or 0.43 without Cr on BN, which was 2.2 eV too low. Three more were stopped unfinished.", "properties": {"electron barrier": {"bar": "missed, with an error in a change of substrate of 0.63 eV, against a bar of 0.40 and 1.31 for predicting no change", "least_change_taken_as_resolved": "0.65 eV"}, "hole barrier": {"bar": "missed, with an error in a change of substrate of 0.80 eV, against a bar of 0.40 and 1.71 for predicting no change", "least_change_taken_as_resolved": "0.8 eV"}}, "failed": {"a barrier's change between two metals on one substrate": "an error of 0.44 eV, against a bar of 0.40 and 0.38 for predicting no change", "work of separation": "an error in a change of 1.04 J/m², against a bar of 0.45 and 0.54 for predicting no change"}}, "known_limit": "Against measurements of liquid metals on crystals with a gap, this method's works of separation did worse than predicting no change. They are those of ideal, clean faces, and can be many times the measured ones, above all on diamond, SiC and nitrides. Our DFT code often warns that a k-mesh, which is shifted off Γ, lacks the crystal's symmetry. For 107 bulk crystals with that warning, the HSE06 gaps were within 0.1 eV of VASP's. Its effect on the slabs is untested.", "warnings": ["Nothing tests how far the two crystals would react in time, or whether this interface could be grown. Other faces, endings or oxygen contents can give very different values."], "caution": "Some of these results are doubtful; see the notes after them.", "substrate": {"formula": "Bi2Te3", "space_group": "R-3m", "lattice_lengths_A": [4.393, 4.393, 31.582], "face": "(0001)", "cells_in_the_ending": 1, "outer_planes_before_relaxing": "Te, Bi at 1.7 Å", "on_the_relaxed_bare_face": "each element's outermost atom lies at a depth of 0.0 Å for Te and 1.7 Å for Bi", "hse06_gap_eV": 0.08, "r2scan_rvv10_gap_without_spin_orbit_coupling_eV": 0.72, "spin_orbit_coupling_included": true, "bare_ionisation_energy_eV": 5.3, "bare_electron_affinity_eV": 5.21}, "film": {"formula": "CuS", "space_group": "P6_3/mmc", "lattice_lengths_A": [3.755, 3.755, 16.253], "face": "(0001)", "cells_in_the_ending": 1, "outer_planes_before_relaxing": "CuS, Cu at 2.3 Å", "on_the_relaxed_bare_face": "each element's outermost atom lies at a depth of 0.0 Å for S and 0.0 Å for Cu", "note": "The lattice lengths are the unstrained crystal's, and the bare levels the strained film's.", "bare_work_function_eV": 5.69}, "fit": "4 cells of CuS(0001) on 3 of Bi₂Te₃(0001), with [2-1-10] along [10-10], in 50.1 Å² and 93 atoms; the film is strained by +1.3% and +1.3% in the plane and −0.5% along its normal", "values": {"electron_barrier_eV": null, "hole_barrier_eV": null, "work_of_separation_J_per_m2": 0.32, "shortest_distance_across_A": 2.8, "interface_dipole_eV": null}, "standard_errors": {"electron_barrier_eV": null, "hole_barrier_eV": null, "interface_dipole_eV": null}, "definitions": {"electron_barrier_eV": "The substrate's conduction edge less the Fermi level.", "hole_barrier_eV": "The Fermi level less the substrate's valence edge.", "work_of_separation_J_per_m2": "The energy to part the interface into two relaxed slabs, with the film still strained.", "shortest_distance_across_A": "The shortest distance between an atom of the substrate and one of the film.", "interface_dipole_eV": "How far joining raises the film's levels against the substrate's, from where a common vacuum level puts them.", "standard_errors": "Rough allowances for tied endings, a field in a slab, charge in r²SCAN's bands or a semimetal's gap on the k-mesh. They aren't statistical, and leave out the method's own error."}, "search": ["the learned potential PET-MAD, with D3's dispersion, relaxed 32 placings of 2 pairs of endings, and has a work of separation of 0.40 J/m² for this one", "Bi₂Te₃ ends, before relaxing and in one cell of its face, in Te, Bi at 1.7 Å", "CuS ends, before relaxing and in one cell of its face, in CuS, Cu at 2.3 Å"], "other_endings": null, "bonding": "shortest distance across 2.80 Å (Cu–Te, the film's atom first); contacts within 1.17 times their covalent radii and 0.7 Å of both atoms' shortest: Cu–Te 2.0 per nm² at 2.80 Å", "structure": {"cell_A": [[0.0, 7.609, 0.0], [-6.59, -3.805, 0.0], [0.0, 0.0, 60.48]], "symbols": "Te Bi Te Bi Te Te Bi Te Bi Te Te Bi Te Bi Te Te Bi Te Bi Te Te Bi Te Bi Te Te Bi Te Bi Te Te Bi Te Bi Te Te Bi Te Bi Te Te Bi Te Bi Te Cu S S Cu Cu S Cu S S Cu Cu S Cu S S Cu Cu S Cu S S Cu Cu S Cu S S Cu Cu S Cu S S Cu Cu S Cu S S Cu Cu S Cu S S Cu Cu S", "substrate_atoms": 45, "positions_from_the_learned_potential_A": [[-4.39, 0.0, 7.64], [-2.19, 1.27, 9.35], [-4.39, 2.54, 11.42], [-4.39, 0.0, 13.45], [-2.2, 1.27, 15.17], [-4.39, 2.54, 18.18], [-2.2, 3.8, 19.9], [-2.2, 1.27, 21.94], [-4.39, 2.54, 23.98], [-2.2, 3.8, 25.7], [-2.2, 1.27, 28.71], [-4.39, 2.54, 30.43], [-4.4, -0.0, 32.46], [-2.19, 1.27, 34.52], [-4.38, 2.54, 36.24], [-6.58, -3.8, 7.64], [-4.39, -2.53, 9.35], [-6.59, -1.26, 11.42], [-6.59, -3.8, 13.45], [-4.39, -2.54, 15.17], [-6.59, -1.27, 18.18], [-4.39, -0.0, 19.9], [-4.39, -2.54, 21.94], [-6.59, -1.27, 23.98], [-4.39, -0.0, 25.7], [-4.39, -2.54, 28.71], [-0.0, 2.54, 30.43], [-0.01, -0.0, 32.46], [-4.42, -2.53, 34.52], [-6.59, -1.28, 36.26], [-2.19, 3.81, 7.64], [-6.58, 1.27, 9.35], [-2.19, -1.26, 11.42], [-2.2, 3.8, 13.45], [-0.0, 5.07, 15.17], [-2.2, -1.27, 18.18], [-0.0, -0.0, 19.9], [-0.0, 5.07, 21.94], [-2.2, -1.27, 23.98], [-0.0, -0.0, 25.7], [-6.59, 1.27, 28.71], [-2.2, -1.27, 30.43], [-2.19, 3.81, 32.47], [-0.02, 5.04, 34.52], [-2.22, -1.27, 36.19], [-5.2, 0.57, 52.84], [-6.3, -1.33, 52.67], [-6.29, -1.3, 50.48], [-4.09, -1.3, 49.82], [-5.17, 0.6, 47.51], [-4.07, -1.3, 47.51], [-4.07, -1.3, 45.19], [-6.27, -1.31, 44.52], [-6.27, -1.32, 42.42], [-5.17, 0.58, 41.69], [-4.06, -1.32, 39.35], [-5.17, 0.57, 39.43], [-5.2, 4.38, 52.84], [-6.3, 2.47, 52.67], [-6.29, 2.5, 50.48], [-4.09, 2.5, 49.82], [-5.17, 4.4, 47.51], [-4.07, 2.5, 47.51], [-4.07, 2.5, 45.19], [-6.27, 2.5, 44.52], [-6.26, 2.49, 42.42], [-5.18, 4.39, 41.69], [-4.11, 2.48, 39.02], [-5.17, 4.39, 39.43], [-1.91, 2.47, 52.84], [-3.0, 0.57, 52.67], [-2.99, 0.6, 50.48], [-0.8, 0.6, 49.82], [-1.88, 2.5, 47.51], [-0.78, 0.6, 47.51], [-0.78, 0.6, 45.19], [-2.97, 0.6, 44.52], [-2.98, 0.59, 42.41], [-1.88, 2.49, 41.69], [-0.78, 0.6, 39.37], [-1.92, 2.48, 39.43], [-1.91, 6.28, 52.84], [-3.0, 4.37, 52.67], [-2.99, 4.41, 50.48], [-0.8, 4.41, 49.82], [-1.88, 6.3, 47.51], [-0.78, 4.4, 47.51], [-0.78, 4.4, 45.19], [-2.97, 4.4, 44.52], [-2.98, 4.38, 42.42], [-1.87, 6.29, 41.76], [-0.78, 4.36, 39.36], [-1.85, 6.28, 39.51]], "relaxed_positions_A": [[-4.39, 0.0, 7.64], [-2.19, 1.27, 9.35], [-4.39, 2.54, 11.42], [-4.39, 0.0, 13.45], [-2.2, 1.27, 15.17], [-4.39, 2.54, 18.18], [-2.2, 3.8, 19.9], [-2.2, 1.27, 21.94], [-4.39, 2.54, 23.98], [-2.2, 3.8, 25.7], [-2.2, 1.27, 28.71], [-4.39, 2.54, 30.43], [-4.4, -0.0, 32.46], [-2.18, 1.27, 34.5], [-4.38, 2.54, 36.21], [-6.58, -3.8, 7.64], [-4.39, -2.53, 9.35], [-6.59, -1.26, 11.42], [-6.59, -3.8, 13.45], [-4.39, -2.54, 15.17], [-6.59, -1.27, 18.18], [-4.39, 0.0, 19.9], [-4.39, -2.54, 21.94], [-6.59, -1.27, 23.98], [-4.39, 0.0, 25.7], [-4.39, -2.54, 28.71], [0.0, 2.54, 30.43], [-0.01, -0.01, 32.45], [-4.41, -2.52, 34.49], [-6.58, -1.28, 36.23], [-2.19, 3.81, 7.64], [-6.58, 1.27, 9.35], [-2.19, -1.26, 11.42], [-2.2, 3.8, 13.45], [0.0, 5.07, 15.17], [-2.2, -1.27, 18.18], [0.0, 0.0, 19.9], [0.0, 5.07, 21.94], [-2.2, -1.27, 23.98], [0.0, 0.0, 25.7], [-6.59, 1.27, 28.71], [-2.2, -1.27, 30.43], [-2.19, 3.81, 32.46], [-0.02, 5.05, 34.5], [-2.22, -1.27, 36.16], [-5.21, 0.55, 52.89], [-6.3, -1.35, 52.72], [-6.29, -1.32, 50.54], [-4.1, -1.32, 49.87], [-5.18, 0.58, 47.56], [-4.08, -1.33, 47.56], [-4.08, -1.33, 45.25], [-6.27, -1.33, 44.57], [-6.27, -1.32, 42.47], [-5.17, 0.58, 41.72], [-4.05, -1.32, 39.38], [-5.17, 0.58, 39.46], [-5.21, 4.36, 52.89], [-6.3, 2.45, 52.72], [-6.29, 2.48, 50.54], [-4.1, 2.48, 49.87], [-5.18, 4.38, 47.56], [-4.08, 2.48, 47.56], [-4.08, 2.48, 45.25], [-6.27, 2.48, 44.57], [-6.26, 2.49, 42.47], [-5.17, 4.39, 41.72], [-4.11, 2.49, 39.0], [-5.17, 4.4, 39.46], [-1.91, 2.45, 52.89], [-3.01, 0.55, 52.72], [-3.0, 0.58, 50.54], [-0.8, 0.58, 49.87], [-1.88, 2.48, 47.56], [-0.78, 0.58, 47.56], [-0.78, 0.58, 45.25], [-2.98, 0.58, 44.57], [-2.98, 0.59, 42.47], [-1.88, 2.49, 41.72], [-0.78, 0.6, 39.39], [-1.92, 2.48, 39.46], [-1.91, 6.26, 52.89], [-3.01, 4.35, 52.72], [-3.0, 4.39, 50.54], [-0.8, 4.39, 49.87], [-1.88, 6.28, 47.56], [-0.78, 4.38, 47.56], [-0.78, 4.38, 45.25], [-2.98, 4.38, 44.57], [-2.98, 4.39, 42.47], [-1.87, 6.29, 41.79], [-0.78, 4.36, 39.38], [-1.85, 6.28, 39.56]], "largest_force_eV_per_A": 0.026}, "notes_on_the_results": {"warnings": ["Spin–orbit coupling may close or invert Bi₂Te₃'s gap, so its edges may be out by a few tenths of an eV.", "The Fermi level has reached r²SCAN's own valence band, whose carriers hold it back, so the barriers are less sure. The edges are read just behind the relaxed atoms.", "The comparison with measurements ranked the pairs of endings by their works of separation less the learned potential's costs of cutting their faces, and wasn't repeated with this ranking.", "The comparison with measurements had no search of the whole zone, and took every spin–orbit shift from r²SCAN, so it doesn't test how the edges of Bi₂Te₃ are found here."], "why_null": "Values of electron_barrier_eV, hole_barrier_eV, interface_dipole_eV and other_endings that aren't known to be sound are left out."}, "run_times": ["structure search with the learned potential PET-MAD and D3 (93 atoms): 147 s on 16 vCPUs (AMD EPYC).", "r²SCAN+rVV10 potentials and edges of a bulk crystal in our DFT code (5 atoms): 7 s on 16 vCPUs (AMD EPYC).", "HSE06 band edges of a bulk crystal in our DFT code (5 atoms): 10 s on 16 vCPUs (AMD EPYC).", "r²SCAN+rVV10 relaxation of a slab in our DFT code, 5 runs (45 to 93 atoms): 37 to 791 s each on 16 vCPUs (AMD EPYC, Intel Xeon).", "r²SCAN+rVV10 single point of a slab in our DFT code, 2 runs (93 atoms): 237 to 288 s each on 60 vCPUs (Intel Xeon).", "r²SCAN+rVV10 single point of a slab in our DFT code, 3 runs (45 to 48 atoms): 56 to 132 s each on 16 vCPUs (AMD EPYC, Intel Xeon).", "r²SCAN+rVV10 single points of two or three slabs that differ in their far faces, for the ranking, in our DFT code (12 to 24 atoms): 129 s on 16 vCPUs (Intel Xeon).", "HSE06 band edges of Bi₂Te₃, at listed points and over the zone, in our DFT code (5 atoms): 14 s on 16 vCPUs (AMD EPYC).", "HSE06 band edges of Bi₂Te₃ over the zone, without and with spin–orbit coupling, each started from r²SCAN, in our DFT code (5 atoms): 174 s on 16 vCPUs (Intel Xeon)."]}